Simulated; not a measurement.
{"subject": "a clean grain boundary", "material": "IrAl (CsCl type)", "boundary": "Σ17 (334)[1-10] symmetric tilt boundary", "method": "Plane-wave PAW DFT in our DFT code, at 0 K, without vibrations or spin–orbit coupling. The cell is a periodic bicrystal of 96 atoms, with two equivalent boundaries about 13 Å apart. r²SCAN relaxed its atoms (to 0.01 eV/Å, from a shaken start in place of the program's test for saddles) and its third vector, with the other two held at r²SCAN's bulk lattice. The boundary's energy is the bicrystal's excess over the perfect crystal, on the same k-points in the plane. The work of separation is the energy to part one boundary into two faces in the same repeat, so it has no plastic work and no larger reconstruction. The faces are as the cut leaves them, and may keep part of the boundary. r²SCAN relaxed the faces on a coarser mesh, and their energy is on the bicrystal's. The values in PBEsol and RPBE are single points on r²SCAN's structures, scaled evenly to each method's own bulk volume. The bicrystal's mesh has 60 k-points, a Gaussian smearing of 0.15 eV is extrapolated to none, and the smooth cutoff's middle is 570 eV in r²SCAN, 450 eV in PBEsol and 450 eV in RPBE. The search for lower electronic states was on for these energies.", "search": "Potentials only proposed the structures. 311 trials, many with annealing, varied the grains' slide and the boundary's number of atoms, in repeats of up to 2 coincidence cells, at the crystal's own composition. Most ran on the learned potential NEP89, and the learned potential PET-MAD ranked the best. The first two searches, which were independent, ended on the same energy. r²SCAN relaxed 4 candidates, and this is the lowest that ended soundly, or the simplest within 0.003 J/m² plus 0.7% of it. The cut is the weakest that the potential found among 61 flat and wavy ones.", "lab_check": "Our energies of conducting compounds' boundaries have no lab check, as we found no usable measurement.", "our_tests": "These are of samples from all our crystals. Of 62 boundaries searched again, about three times as long and from other seeds, 4 fell by 3 to 5% in energy and no other by over 1%. In 30, grains 1.7 times as thick changed the energy by 1.3% on average (at most 6.5%), and the excess volume by 0.03 Å (10% of its mean). Relaxing 13 again, with no symmetry and the program's own tolerances and test for saddles, left 12 within 0.5%, while one grain of the other transformed. On six, VASP's r²SCAN was within 3% of our DFT code's in the work of separation, and in the energy within 4%, or 0.003 J/m² for a twin of 0.02.", "doubts": ["Its work of separation is an upper bound, as a larger repeat or a further search may find a weaker cut."], "geometry": {"relation": "The upper grain is the lower one turned by 180° about the boundary's normal.", "disorientation_deg": 61.9, "lower_grain's_directions": {"x": "[1-10]", "y": "[22-3]"}, "r²SCAN_lattice_constants_A": [2.994, 2.994, 2.994], "in_series": ["symmetric tilt about [1-10], at 93.4° (the tilt angle, which is 0° on (001))"]}, "boundary_energy_J_m2": {"r²SCAN": 1.595, "PBEsol": 1.548, "RPBE": 1.349}, "work_of_separation_J_m2": {"r²SCAN": 3.48, "PBEsol": 3.67, "RPBE": 2.86}, "agreement": "The methods agree on the sign of the boundary's energy, and span 15% of r²SCAN's value. The methods agree on the sign of the work of separation, and span 23% of r²SCAN's value.", "r²SCAN_form": {"about": "A bond joins unlike atoms within 3.24 Å, so any between like atoms go uncounted. An atom is disturbed if its nearest shells, of twelve or more atoms, lie, as a root mean square, over a tenth of the shortest bond from their places in either grain. A hole's radius is the distance from its middle to the nearest nucleus. Counts are for one boundary.", "excess_volume_A3_per_A2": 0.48, "repeat_in_coincidence_cells": 1, "repeat's_area_A2": 52.3, "the_boundary's_plane_is": "no mirror or glide plane", "disturbed_atoms_per_nm2": 40.2, "net_bonds_missing_per_nm2": 17.2, "bonds_cut_in_separation_per_nm2": 23.0, "shortest_distances_A": {"bicrystal": {"Al–Al": 2.64, "Al–Ir": 2.41, "Ir–Ir": 2.75}, "bulk": {"Al–Al": 2.99, "Al–Ir": 2.59, "Ir–Ir": 2.99}}, "roomiest_hole's_radius_A": {"bicrystal": 2.2, "bulk": 1.67}}, "r²SCAN_sites": {"about": "The 12 most disturbed of the boundary's unlike sites, and then the bulk's.", "columns": ["element", "height_over_the_boundary_A", "in_each_repeat", "bonds", "shortest_bond_A", "mean_bond_A", "voronoi_volume_A3", "bader_charge_e"], "rows": [["Ir", 0.19, 1, 5, 2.41, 2.47, 13.5, -2.26], ["Al", 0.14, 1, 5, 2.41, 2.51, 14.5, 2.11], ["Ir", 0.17, 1, 8, 2.54, 2.66, 15.1, -2.58], ["Al", 0.02, 1, 10, 2.48, 2.83, 16.5, 2.13], ["Al", 0.13, 1, 8, 2.56, 2.76, 16.1, 2.12], ["Ir", 1.12, 1, 7, 2.45, 2.55, 14.8, -3.21], ["Al", -1.14, 1, 6, 2.56, 2.62, 14.8, 2.14], ["Al", -1.58, 1, 5, 2.51, 2.59, 16.1, 2.11], ["Ir", 1.58, 1, 7, 2.49, 2.69, 14.5, -1.74], ["Ir", -1.16, 1, 7, 2.51, 2.66, 14.3, -1.99], ["Al", 1.49, 1, 7, 2.56, 2.62, 13.9, 2.19], ["Ir", -2.2, 1, 8, 2.41, 2.55, 13.2, -3.38], ["Ir", "bulk", null, 8, 2.59, 2.59, 13.4, -2.33], ["Al", "bulk", null, 8, 2.59, 2.59, 13.4, 2.33]]}, "r²SCAN_other_forms": [{"repeat_in_coincidence_cells": 2, "boundary_energy_J_m2": 1.748, "excess_volume_A3_per_A2": 0.48}, {"repeat_in_coincidence_cells": 1, "boundary_energy_J_m2": 1.792, "excess_volume_A3_per_A2": 0.46}], "r²SCAN_structure": {"about": "The relaxed bicrystal, in Cartesian Å. One boundary lies at z = 12.80, and the other at about 0.", "cell": [[4.234, 0.0, 0.0], [0.0, 12.343, 0.0], [0.0, 0.0, 25.595]], "atoms": ["Al 0.00 2.80 0.02", "Al 2.12 6.64 0.13", "Al 0.00 10.01 0.14", "Ir 0.00 0.27 0.17", "Ir 2.12 4.08 0.19", "Ir 2.12 9.04 1.12", "Al 2.12 11.65 1.49", "Ir 0.00 5.36 1.58", "Al 0.00 7.85 1.87", "Ir 2.12 1.84 1.94", "Ir 0.00 10.57 2.55", "Al 2.12 4.35 2.60", "Al 0.00 0.79 2.84", "Ir 2.12 6.87 3.05", "Al 2.12 9.43 3.54", "Ir 0.00 3.25 3.58", "Ir 2.12 11.99 4.03", "Al 0.00 5.80 4.04", "Al 2.12 2.15 4.49", "Ir 0.00 8.35 4.54", "Al 0.00 10.90 5.06", "Ir 2.12 4.70 5.11", "Al 2.12 7.25 5.54", "Ir 0.00 1.07 5.55", "Ir 2.12 9.80 6.08", "Al 0.00 3.60 6.08", "Al 2.12 12.33 6.59", "Ir 0.00 6.15 6.60", "Al 0.00 8.71 7.10", "Ir 2.12 2.52 7.11", "Ir 0.00 11.23 7.62", "Al 2.12 5.06 7.65", "Ir 2.12 7.63 8.07", "Al 0.00 1.41 8.09", "Ir 0.00 3.95 8.64", "Al 2.12 10.16 8.69", "Ir 2.12 0.32 9.12", "Al 0.00 6.50 9.15", "Ir 0.00 9.05 9.64", "Al 2.12 2.89 9.79", "Ir 2.12 5.38 10.15", "Al 0.00 11.55 10.30", "Ir 0.00 1.77 10.59", "Al 2.12 7.92 10.60", "Al 0.00 4.35 11.22", "Ir 2.12 10.48 11.22", "Ir 0.00 6.83 11.63", "Al 2.12 0.71 11.65", "Al 0.00 9.54 12.81", "Al 2.12 5.70 12.93", "Al 0.00 2.33 12.94", "Ir 0.00 12.07 12.97", "Ir 2.12 8.26 12.99", "Ir 2.12 3.30 13.92", "Al 2.12 0.69 14.29", "Ir 0.00 6.98 14.38", "Al 0.00 4.50 14.67", "Ir 2.12 10.50 14.74", "Ir 0.00 1.77 15.35", "Al 2.12 7.99 15.39", "Al 0.00 11.56 15.64", "Ir 2.12 5.47 15.85", "Al 2.12 2.91 16.33", "Ir 0.00 9.09 16.38", "Ir 2.12 0.35 16.83", "Al 0.00 6.54 16.83", "Al 2.12 10.19 17.29", "Ir 0.00 3.99 17.34", "Al 0.00 1.44 17.86", "Ir 2.12 7.64 17.91", "Al 2.12 5.09 18.34", "Ir 0.00 11.27 18.35", "Ir 2.12 2.54 18.87", "Al 0.00 8.75 18.88", "Al 2.12 0.01 19.38", "Ir 0.00 6.19 19.40", "Al 0.00 3.63 19.90", "Ir 2.12 9.83 19.91", "Ir 0.00 1.11 20.41", "Al 2.12 7.28 20.45", "Ir 2.12 4.71 20.87", "Al 0.00 10.94 20.89", "Ir 0.00 8.40 21.43", "Al 2.12 2.18 21.49", "Ir 2.12 12.02 21.92", "Al 0.00 5.84 21.95", "Ir 0.00 3.29 22.44", "Al 2.12 9.45 22.59", "Ir 2.12 6.96 22.95", "Al 0.00 0.80 23.10", "Ir 0.00 10.57 23.39", "Al 2.12 4.42 23.40", "Al 0.00 7.99 24.01", "Ir 2.12 1.86 24.02", "Ir 0.00 5.52 24.43", "Al 2.12 11.63 24.45"]}, "run_times": ["search for the boundary's low forms, on the learned potential NEP89 (in LAMMPS) and the learned potential PET-MAD, 2 runs: 382 to 421 s each on 16 vCPUs (AMD EPYC).", "r²SCAN relaxation of the bulk, in our DFT code (2 atoms): 16 s on 16 vCPUs (AMD EPYC).", "r²SCAN relaxation of one form of the boundary, with single points of it and of the perfect crystal, in our DFT code, 3 runs (96 atoms): 265 to 526 s each on 16 vCPUs (AMD EPYC, Intel Xeon).", "r²SCAN relaxation of one form of the boundary, with single points of it and of the perfect crystal, in our DFT code (188 atoms): 962 s on 32 vCPUs (Intel Xeon).", "r²SCAN single points of the bicrystal and the perfect crystal, in our DFT code, 2 runs (96 atoms): 2,110 to 2,241 s each on 16 vCPUs (AMD EPYC).", "search for the weakest cut, on the learned potential PET-MAD (96 atoms): 50 s on 16 vCPUs (Intel Xeon).", "r²SCAN relaxation and single point of the cleaved cell, in our DFT code (96 atoms): 572 s on 32 vCPUs (AMD EPYC).", "PBEsol relaxation of the bulk, in our DFT code (2 atoms): 14 s on 16 vCPUs (AMD EPYC).", "PBEsol single points of the bicrystal and the perfect crystal, in our DFT code (96 atoms): 768 s on 16 vCPUs (AMD EPYC).", "PBEsol single point of the cleaved cell, in our DFT code (96 atoms): 196 s on 32 vCPUs (AMD EPYC).", "RPBE relaxation of the bulk, in our DFT code (2 atoms): 12 s on 16 vCPUs (AMD EPYC).", "RPBE single points of the bicrystal and the perfect crystal, in our DFT code (96 atoms): 656 s on 16 vCPUs (AMD EPYC).", "RPBE single point of the cleaved cell, in our DFT code (96 atoms): 181 s on 32 vCPUs (AMD EPYC).", "r²SCAN single points of the bicrystal and the perfect crystal, in our DFT code (188 atoms): 2,423 s on 32 vCPUs (AMD EPYC)."]}